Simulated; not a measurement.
{"series": "Adsorption of the compounds MMe3 on chlorinated rutile TiO₂(110), with 2.6 terminal Cl and 2.6 bridging Cl per nm²", "what_changes": "the central atom M", "about": "These values are gathered from the members' own records, and the series may have further members that aren't given here. A pair of members is compared in the methods that have both. The methods disagree on it if two put it in opposite orders, each by more than any stated margin, and it's otherwise too close to tell if one is within that margin. Signs are counted likewise. A percentage is null where the mean size is within the margin. Agreement between methods doesn't show that they're right.", "quantities": [{"quantity": "adsorption energy, in eV", "methods_and_checks": ["Plane-wave PAW DFT, with one adsorbate in a periodic slab's cell. A learned potential proposed the poses, r²SCAN+rVV10 relaxed the best, and the other functionals took its lowest structure, which they relaxed again on metals and left as it was elsewhere, so another form may be lower in them. Each value is for the lowest structure found in which the adsorbate stays whole, counted from the clean slab and the free adsorbate, and is negative for binding. A member that reacted in every start, or in effect in its lowest structure, is missing. Reactions weren't searched for and no barrier was calculated, so a member with no remark on a lower product may be only metastable too. Members can also differ in their cell, as each one's coverage shows, and unlike surfaces in their slab's thickness and in how fully they're ended."], "members": [{"member": "AlMe3", "note": "0.9 per nm²; C bonded to the surface's Ti at 2.16 Å; counted from the monomer, though its vapour can be largely dimers; the search also met a lower product of a reaction, at -3.41 eV in r²SCAN+rVV10; that product may have a partly filled band, so its energy may depend more than usual on the coverage; its class is unchecked against measurements; its own record has a doubt", "r²SCAN+rVV10": -1.18, "rev-vdW-DF2": -0.93, "RPBE-D3": -0.99, "ωB97M-V": -1.29}, {"member": "GaMe3", "note": "0.9 per nm²; C bonded to the surface's Ti at 2.53 Å; the search also met a lower product of a reaction, at -2.72 eV in r²SCAN+rVV10; that product may have a partly filled band, so its energy may depend more than usual on the coverage; its class is unchecked against measurements; its own record has a doubt", "r²SCAN+rVV10": -0.91, "rev-vdW-DF2": -0.71, "RPBE-D3": -0.74, "HSE06-D3": -1.02, "ωB97M-V": -0.88}, {"member": "InMe3", "note": "0.9 per nm²; C bonded to the surface's Ti at 2.13 Å, with 1 In–C bond much stretched; the search also met a lower product of a reaction, at -3.10 eV in r²SCAN+rVV10; its class is unchecked against measurements; its own record has a doubt", "rev-vdW-DF2": -1.08, "RPBE-D3": -1.08, "HSE06-D3": -1.49, "ωB97M-V": -1.43}]}]}